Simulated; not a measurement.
{"series": "Selective deposition: each precursor on a layer of acetone on bare W(110)", "what_changes": "the precursor", "about": "These values are gathered from the members' own records, and the series may have further members that aren't given here. A pair of members is compared in the methods that have both. The methods disagree on it if two put it in opposite orders, each by more than any stated margin, and it's otherwise too close to tell if one is within that margin. Signs are counted likewise. A percentage is null where the mean size is within the margin. Agreement between methods doesn't show that they're right.", "quantities": [{"quantity": "the whole precursor's adsorption energy on the full layer, in eV", "methods_and_checks": ["Plane-wave PAW DFT on slabs in the DFT code. Learned potentials proposed the structures, r²SCAN+rVV10 converged them, and any other method is a single point on those. Energies have no zero-point terms. Each member has the fastest of its searched reactions, by transition-state theory at 250 °C and 10 Pa, so the sort can change along the series. A product can fall back until its by-product leaves, or until a further step uses it up, which is assumed to take a second. An H atom that splits off an arriving molecule on a metal is assumed not to return. The layer is one packing in a small periodic cell, on an ideal slab, and a missing molecule repeats in every cell. A real layer has a range of gaps, and boundaries and dirt, and can spread aside to make room. A co-reactant can also change it, as by hydrolysing a silane's remaining ligands. So these numbers don't say whether a real film grows. No barrier in a layer has been checked against a measurement. Forty cases on layers were searched again, from another seed and with twice the effort. In r²SCAN+rVV10, 76 bound states moved by 0.06 eV on average (5% of the binding), and three were lower by 0.2 to 0.9 eV. 126 reactions' tops moved by 0.15 eV (13% of their mean distance from the gas's level): 12 were lower by 0.2 to 1.3 eV, and 14 higher by 0.2 to 1.0. So the fastest rate at 250 °C moved over a hundredfold on 17 of 75 faces. Both searches share their potentials and their rules for sites, and can miss the same path. These are calculated steps on ideal slabs, and no forecast of whether or where a film grows, even where the methods agree. A rule that we built on such steps called 22 of 50 published cases of selective deposition rightly (44%), where always saying “no selectivity” gets 25."], "members": [{"member": "Hf(NMe₂)₄ [tetrakis(dimethylamido)hafnium]", "r²SCAN+rVV10": -0.8, "rev-vdW-DF2": -0.66, "optB88-vdW": -0.96}, {"member": "MoCl₅ [molybdenum pentachloride]", "note": "It's held by a transfer of charge, with no bond, and so this depends on its coverage.", "r²SCAN+rVV10": -1.95, "rev-vdW-DF2": -1.53, "optB88-vdW": -1.77}]}, {"quantity": "the energy of the fastest reaction's top on the full layer, from the reactants, in eV", "methods_and_checks": ["Plane-wave PAW DFT on slabs in the DFT code. Learned potentials proposed the structures, r²SCAN+rVV10 converged them, and any other method is a single point on those. Energies have no zero-point terms. Each member has the fastest of its searched reactions, by transition-state theory at 250 °C and 10 Pa, so the sort can change along the series. A product can fall back until its by-product leaves, or until a further step uses it up, which is assumed to take a second. An H atom that splits off an arriving molecule on a metal is assumed not to return. The layer is one packing in a small periodic cell, on an ideal slab, and a missing molecule repeats in every cell. A real layer has a range of gaps, and boundaries and dirt, and can spread aside to make room. A co-reactant can also change it, as by hydrolysing a silane's remaining ligands. So these numbers don't say whether a real film grows. No barrier in a layer has been checked against a measurement. Forty cases on layers were searched again, from another seed and with twice the effort. In r²SCAN+rVV10, 76 bound states moved by 0.06 eV on average (5% of the binding), and three were lower by 0.2 to 0.9 eV. 126 reactions' tops moved by 0.15 eV (13% of their mean distance from the gas's level): 12 were lower by 0.2 to 1.3 eV, and 14 higher by 0.2 to 1.0. So the fastest rate at 250 °C moved over a hundredfold on 17 of 75 faces. Both searches share their potentials and their rules for sites, and can miss the same path. These are calculated steps on ideal slabs, and no forecast of whether or where a film grows, even where the methods agree. A rule that we built on such steps called 22 of 50 published cases of selective deposition rightly (44%), where always saying “no selectivity” gets 25."], "members": [{"member": "Hf(NMe₂)₄ [tetrakis(dimethylamido)hafnium]", "note": "Hf(NMe₂)₄ → C₈H₂₃HfN₄* + H*, by C–H scission. Its product has a HfC₈H₂₃N₄ with no bond to the face or the layer. Whether that would stay wasn't calculated.", "r²SCAN+rVV10": 1.12, "rev-vdW-DF2": 1.28, "optB88-vdW": 1.03}, {"member": "MoCl₅ [molybdenum pentachloride]", "note": "[C₃H₅O]* + MoCl₅ → Cl* + [C₃H₅O]MoCl₄, where the inhibitor's group is in square brackets. Its top is a constrained structure, and no saddle.", "r²SCAN+rVV10": -0.77, "rev-vdW-DF2": -0.2, "optB88-vdW": -0.36}]}, {"quantity": "the whole precursor's adsorption energy on the layer with one molecule missing, in eV", "methods_and_checks": ["Plane-wave PAW DFT on slabs in the DFT code. Learned potentials proposed the structures, r²SCAN+rVV10 converged them, and any other method is a single point on those. Energies have no zero-point terms. Each member has the fastest of its searched reactions, by transition-state theory at 250 °C and 10 Pa, so the sort can change along the series. A product can fall back until its by-product leaves, or until a further step uses it up, which is assumed to take a second. An H atom that splits off an arriving molecule on a metal is assumed not to return. The layer is one packing in a small periodic cell, on an ideal slab, and a missing molecule repeats in every cell. A real layer has a range of gaps, and boundaries and dirt, and can spread aside to make room. A co-reactant can also change it, as by hydrolysing a silane's remaining ligands. So these numbers don't say whether a real film grows. No barrier in a layer has been checked against a measurement. Forty cases on layers were searched again, from another seed and with twice the effort. In r²SCAN+rVV10, 76 bound states moved by 0.06 eV on average (5% of the binding), and three were lower by 0.2 to 0.9 eV. 126 reactions' tops moved by 0.15 eV (13% of their mean distance from the gas's level): 12 were lower by 0.2 to 1.3 eV, and 14 higher by 0.2 to 1.0. So the fastest rate at 250 °C moved over a hundredfold on 17 of 75 faces. Both searches share their potentials and their rules for sites, and can miss the same path. These are calculated steps on ideal slabs, and no forecast of whether or where a film grows, even where the methods agree. A rule that we built on such steps called 22 of 50 published cases of selective deposition rightly (44%), where always saying “no selectivity” gets 25."], "members": [{"member": "Hf(NMe₂)₄ [tetrakis(dimethylamido)hafnium]", "r²SCAN+rVV10": -0.95, "rev-vdW-DF2": -0.79, "optB88-vdW": -1.1}, {"member": "MoCl₅ [molybdenum pentachloride]", "r²SCAN+rVV10": -2.94, "rev-vdW-DF2": -2.56, "optB88-vdW": -2.75}]}, {"quantity": "the energy of the fastest reaction's top on the layer with one molecule missing, from the reactants, in eV", "methods_and_checks": ["Plane-wave PAW DFT on slabs in the DFT code. Learned potentials proposed the structures, r²SCAN+rVV10 converged them, and any other method is a single point on those. Energies have no zero-point terms. Each member has the fastest of its searched reactions, by transition-state theory at 250 °C and 10 Pa, so the sort can change along the series. A product can fall back until its by-product leaves, or until a further step uses it up, which is assumed to take a second. An H atom that splits off an arriving molecule on a metal is assumed not to return. The layer is one packing in a small periodic cell, on an ideal slab, and a missing molecule repeats in every cell. A real layer has a range of gaps, and boundaries and dirt, and can spread aside to make room. A co-reactant can also change it, as by hydrolysing a silane's remaining ligands. So these numbers don't say whether a real film grows. No barrier in a layer has been checked against a measurement. Forty cases on layers were searched again, from another seed and with twice the effort. In r²SCAN+rVV10, 76 bound states moved by 0.06 eV on average (5% of the binding), and three were lower by 0.2 to 0.9 eV. 126 reactions' tops moved by 0.15 eV (13% of their mean distance from the gas's level): 12 were lower by 0.2 to 1.3 eV, and 14 higher by 0.2 to 1.0. So the fastest rate at 250 °C moved over a hundredfold on 17 of 75 faces. Both searches share their potentials and their rules for sites, and can miss the same path. These are calculated steps on ideal slabs, and no forecast of whether or where a film grows, even where the methods agree. A rule that we built on such steps called 22 of 50 published cases of selective deposition rightly (44%), where always saying “no selectivity” gets 25."], "members": [{"member": "Hf(NMe₂)₄ [tetrakis(dimethylamido)hafnium]", "note": "Hf(NMe₂)₄ → C₈H₂₃HfN₄* + H*, by C–H scission.", "r²SCAN+rVV10": -0.16, "rev-vdW-DF2": 0.01, "optB88-vdW": -0.23}, {"member": "MoCl₅ [molybdenum pentachloride]", "note": "MoCl₅ → MoCl₄* + Cl*. Somewhere on its path inhibitors have moved across the face, with no barrier calculated for that.", "r²SCAN+rVV10": -2.51, "rev-vdW-DF2": -2.11, "optB88-vdW": -2.28}]}]}